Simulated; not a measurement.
{"property": "nucleation of a metal on a surface: a small cluster", "metal": "Pd", "atoms": 3, "substrate": "bare Ge(100), with buckled dimers (p(2×2))", "series": ["Pd clusters on bare Ge(100), with buckled dimers (p(2×2)), by the number of atoms", "Clusters of 3 atoms on bare Ge(100), with buckled dimers (p(2×2)), by the metal", "Clusters of 3 Pd atoms, by the substrate"], "slab": "The slab was cut from the bulk crystal, with 7 atomic layers and an H-capped back. The lowest 2 layers and their H are held. Its cell has 72 atoms. The p(2×2) buckling stands in for the real face's closely related c(4×2).", "method": "Plane-wave PAW DFT, with a dipole correction, a 2×2 k-mesh shifted off Γ and 0.03 eV of Gaussian smearing, from which the energies are extrapolated to none. r²SCAN+rVV10 (cutoff 510 eV) chose the structures. PBEsol (510 eV) and rev-vdW-DF2 (510 eV) relaxed those again wherever they give a value, with no wider search. All are on r²SCAN+rVV10's lattice. In the DFT code each final energy had a search for lower electronic states with collinear spins, which doesn't try every magnetic order. There is no spin–orbit, zero-point or thermal term, and no vibrations were calculated. The free atom is in each method's lowest state, which needn't be the real atom's.", "search": "The learned potentials PET-MAD-S v1.6.0 and PET-OMat-S v1.0.0 (with D3) and a third one relaxed 594 random, grown and altered starts, some of them as deep as the lone adatom, and any that split or came within 4.3 Å of its periodic image was dropped. r²SCAN+rVV10 at 450 eV on a 1×1 k-mesh shifted off Γ began to relax 20 of their low structures, and went on with 7, of which 4 had the full settings. A potential also chose some of the relaxations' steps, but every structure here ends on DFT's own forces (at most 0.06 eV/Å, or 0.08 in the other relaxed methods). The lone adatom was relaxed from a structure that another search had found.", "definitions": "On the learned potentials most of this metal's clusters break bonds of this surface, so flat and heaped ones aren't compared. The energies are of the lowest structure that was met by relaxing clusters onto the surface, and include any reaction, so the binding against free atoms is only a lower bound. A positive binding is a gain.", "known_errors": "This method missed our own marks against measurements. In r²SCAN+rVV10, dimers' binding on metals had a median error of 47% (0.09 eV; always guessing the measured median gives 34%), too strong in 6 of 14, with the right sign in 10 of 11 changes over 0.1 eV. Lone atoms' binding, nearly all on metals, had a median error of 26% (0.53 eV; always guessing the measured median gives 15%), too strong in 21 of 26, with the right sign in 48 of 62 changes over 0.1 eV. Whether the flat cluster of six is the lower gave the observed wetting in 50 of 59 pairs, and wrongly said 'wets' in 9 and 'does not wet' in 0, while guessing that metals alone are wetted gets 50. No nitride, silica or passivated face was among these. A search of twice the effort from another seed, on 5 random pairs of this sort, ended over 0.1 eV lower for 3 of 10 structures and as much higher for 1 (by at most 0.6 eV, or 4% of that one's binding against free atoms).", "doubts": ["Bulk Pd is magnetic in r²SCAN+rVV10, which the real metal isn't.", "Some of these results are doubtful; see the notes after them."], "energies_eV": {"binding per atom, against lone adatoms": {"r²SCAN+rVV10": -0.08, "PBEsol": -0.1, "rev-vdW-DF2": -0.02}, "energy per atom over the bulk metal": {"r²SCAN+rVV10": 0.04, "PBEsol": -0.21, "rev-vdW-DF2": -0.09}, "binding per atom, against free atoms": {"r²SCAN+rVV10": 4.4, "PBEsol": 4.66, "rev-vdW-DF2": 4.12}}, "agreement_on_the_sign": {"binding per atom, against lone adatoms": "too close to tell, as a value is within 0.04 eV of zero"}, "structures_in_r²SCAN+rVV10": {"surface_cell_ang": [[11.31, 0.0], [0.0, 11.31]], "lowest": {"shape": "planar", "distances_between_neighbours_ang": [2.84, 2.96], "each_atom's_nearest_in_the_slab_ang": ["Ge 2.48, Ge 2.49, Ge 2.56", "Ge 2.44, Ge 2.52, Ge 2.59, Ge 2.65, Ge 2.69, Ge 2.74", "Ge 2.46, Ge 2.47, Ge 2.49, Ge 2.60, Ge 2.69"], "heights_over_the_clean_slab's_highest_atom_but_H_ang": [-1.74, -1.89, -1.81], "slab_bonds_parted": {"Ge–Ge": 2}, "largest_move_of_a_slab_atom_but_H_ang": 1.71, "bader_charge_e": -1.07, "atoms'_Hirshfeld_moments_muB": [0.0, 0.0, 0.0], "moment_of_the_cell_muB": 0.0, "highest_filled_and_lowest_empty_level_on_the_mesh_from_the_vacuum_eV": [-4.95, -4.41], "binding_within_the_cluster_lifted_off_and_frozen_eV": 2.51, "binding_of_that_frozen_cluster_to_the_slab_eV": 10.69, "distance_to_its_periodic_image_ang": 7.5, "atoms_from_its_middle_ang": ["Pd -0.03 1.44 0.07", "Pd 1.94 -0.59 -0.08", "Pd -1.90 -0.85 0.00"], "nearest_slab_atoms_ang": ["Ge 0.11 -1.90 -1.02", "Ge -2.30 1.31 -1.11", "Ge -0.14 -0.44 1.69", "Ge 2.12 2.66 0.18", "Ge 2.37 -2.98 0.60", "Ge 1.83 -0.30 -2.65", "Ge -3.52 -2.87 0.21", "Ge 3.34 -1.17 2.10", "Ge -1.67 -2.42 2.17", "Ge 3.30 1.28 -1.45", "Ge 4.67 -0.15 0.18", "Ge 1.71 0.99 2.30", "Ge 0.46 4.02 -1.14", "Ge -0.93 2.64 -2.64", "Ge -3.74 -0.13 -2.58"]}}, "lone_adatom": {"binding_against_the_free_atom_eV": {"r²SCAN+rVV10": 4.48, "PBEsol": 4.76, "rev-vdW-DF2": 4.14}, "in_r²SCAN+rVV10": {"each_atom's_nearest_in_the_slab_ang": ["Ge 2.46, Ge 2.49, Ge 2.51, Ge 2.55, Ge 2.56, Ge 2.58"], "heights_over_the_clean_slab's_highest_atom_but_H_ang": [-2.33], "slab_bonds_parted": {"Ge–Ge": 1}, "largest_move_of_a_slab_atom_but_H_ang": 0.59, "bader_charge_e": -0.47, "atoms'_Hirshfeld_moments_muB": [0.0], "moment_of_the_cell_muB": 0.0, "highest_filled_and_lowest_empty_level_on_the_mesh_from_the_vacuum_eV": [-4.95, -4.29]}}, "free_atom's_unpaired_electrons": {"r²SCAN+rVV10": 0.0, "PBEsol": 0.0, "rev-vdW-DF2": 0.0, "HSE06+D3(BJ)": 0.0}, "bulk_metal_cohesive_energy_eV": {"r²SCAN+rVV10": 4.44, "PBEsol": 4.44, "rev-vdW-DF2": 4.02}, "clean_slab_in_r²SCAN+rVV10": {"band_edges_from_the_vacuum_on_a_2x2_mesh_through_Gamma_eV": [-4.95, -4.65]}, "other_runs": "Those of the lone adatom, the clean slab and the other references are in this pair's record of two atoms, and each smaller cluster's in its own.", "notes_on_the_results": {"doubts": ["The lone adatom lies 2.3 Å below the slab's highest atom but H, and so in the surface or a hollow of it.", "An atom of the lowest cluster of 2 lies 2.8 Å below the slab's highest atom but H, and so in the surface or a hollow of it.", "An atom of the lowest cluster lies 1.9 Å below the slab's highest atom but H, and so in the surface or a hollow of it.", "The cluster that the energies use lies wholly beneath the slab's top layer, so they say nothing of how the metal binds to this surface or wets it.", "On the learned potentials, bonds of the slab parted under 88% of the clusters of four that were let down on it. Such structures are many, so a lower one may well have been missed, for the lone adatom too."]}, "run_times": ["relaxations with a learned potential, and not DFT, 2 runs (75 atoms): 5 to 20 s each on one shared H100.", "search for a cluster's structures on the learned potential PET-MAD-S v1.6.0 (75 atoms): 542 s on 8 vCPUs (Intel Xeon).", "search for a cluster's structures on the learned potential PET-OMat-S v1.0.0 (75 atoms): 439 s on 8 vCPUs (Intel Xeon).", "r²SCAN+rVV10 points of a first look at a cluster, in the DFT code, 6 runs (75 atoms): 128 to 459 s each on 8 vCPUs (AMD EPYC, AMD EPYC 9755, Intel Xeon).", "r²SCAN+rVV10 points of a first look at a cluster (first steps chosen on PET-MAD-S v1.6.0, corrected to them), in the DFT code, 3 runs (75 atoms): 131 to 159 s each on 8 vCPUs (AMD EPYC, AMD EPYC 9755).", "r²SCAN+rVV10 points of a first look at a cluster (first steps chosen on PET-OMat-S v1.0.0, corrected to them), in the DFT code, 4 runs (75 atoms): 131 to 172 s each on 8 vCPUs (AMD EPYC, AMD EPYC 9755).", "r²SCAN+rVV10 points that relax a cluster, in the DFT code, 2 runs (75 atoms): 35 to 133 s each on 8 vCPUs (AMD EPYC, Intel Xeon).", "r²SCAN+rVV10 points that relax a cluster (first steps chosen on PET-OMat-S v1.0.0, corrected to them), in the DFT code, 2 runs (75 atoms): 102 to 155 s each on 8 vCPUs (AMD EPYC, Intel Xeon).", "r²SCAN+rVV10 points that relax a cluster (first steps chosen on PET-MAD-S v1.6.0, corrected to them), in the DFT code, 2 runs (75 atoms): 95 to 132 s each on 8 vCPUs (AMD EPYC, Intel Xeon).", "r²SCAN+rVV10 points that relax a cluster, with the search for lower states, in the DFT code (75 atoms): 534 s on 16 vCPUs (AMD EPYC).", "r²SCAN+rVV10 points that relax a cluster, with the search for lower states (first steps chosen on PET-OMat-S v1.0.0, corrected to them), in the DFT code, 2 runs (75 atoms): 643 to 658 s each on 16 vCPUs (Intel Xeon).", "search for a cluster's structures at the lone adatom's depth, on the learned potential PET-MAD-S v1.6.0, 3 runs (75 atoms): 89 to 148 s each on 16 vCPUs (AMD EPYC, Intel Xeon).", "search for a cluster's structures at the lone adatom's depth, on the learned potential PET-OMat-S v1.0.0, 3 runs (75 atoms): 74 to 159 s each on 16 vCPUs (AMD EPYC, Intel Xeon).", "r²SCAN+rVV10 points of a first look at a cluster (first steps chosen on PET-MAD-S v1.6.0, corrected to them), in the DFT code, 4 runs (75 atoms): 20 to 25 s each on one H100.", "r²SCAN+rVV10 points of a first look at a cluster (first steps chosen on PET-OMat-S v1.0.0, corrected to them), in the DFT code, 3 runs (75 atoms): 29 to 48 s each on one H100.", "r²SCAN+rVV10 points that relax a cluster (first steps chosen on PET-MAD-S v1.6.0, corrected to them), in the DFT code (75 atoms): 25 s on one H100.", "r²SCAN+rVV10 points that relax a cluster, with the search for lower states (first steps chosen on PET-MAD-S v1.6.0, corrected to them), in the DFT code (75 atoms): 40 s on one H100.", "PBEsol points that relax a cluster, with the search for lower states (first steps chosen on PET-MAD-S v1.6.0, corrected to them), in the DFT code (75 atoms): 46 s on one H100.", "rev-vdW-DF2 points that relax a cluster, with the search for lower states (first steps chosen on PET-MAD-S v1.6.0, corrected to them), in the DFT code (75 atoms): 40 s on one H100.", "r²SCAN+rVV10 single points of a cluster lifted off its slab, with the search for lower states, in the DFT code (3 atoms): 11 s on one H100."]}